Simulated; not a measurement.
{"property": "ideal shear strength", "host": "AlAs", "host_structure": "zinc-blende", "load": "shear on (1 1 1) along [-1 -1 2]", "series": ["Ideal strengths of zinc-blende AlAs", "The ideal strength of zinc-blende crystals in shear on (1 1 1) along [-1 -1 2]"], "definition": "The crystal's (1 1 1) planes, whose normal is z, are sheared evenly towards [-1 -1 2], which is x, with its atoms and the other five stresses relaxed. The ideal strength is the first peak of the true stress against the engineering strain, along a path that keeps the cell's periodicity and the symmetry that the load leaves. It is an upper bound for a crystal with no defects, and real ones usually fail far below it.", "method": "r²SCAN, PBEsol and RPBE each relaxed the crystal and followed its own path, in VASP 6.6.1 (a patched build), in a cell of 2 atoms with 5,832 k-points and Gaussian smearing of 0.1 eV. All values are from plane waves to 600 eV and the PAW datasets Al and As_d. Stresses were corrected for the basis's Pulay stress. An optimiser of ours relaxed whatever the load's symmetry leaves free, until what was left should change the stress by about 1% or 0.02 GPa, though a point, even the peak, can be some 6% high where the crystal is about to give way. The highest point was then nudged, within that symmetry, and relaxed again more tightly. A fall of under 2% or 0.03 GPa isn't counted as a peak. The peak is the highest calculated point, so its strain can be off by half a step, and its stress can be about 2% low. HSE06 is a single point at r²SCAN's peak, on 125 k-points. Its stress is the slope of its energy along that path, with r²SCAN's change to the finer mesh added, so it only estimates its own peak. The runs had no spin, and at the highest stress a start from parallel moments found no lower state. r²SCAN's path was tested near its highest stress, and further back if it was unstable there. The test took the phonons by finite displacements (Phonopy), at the 16 wavevectors of a supercell of 32 atoms with 64 k-points, and long waves in every direction from the elastic constants under that stress. It misses instabilities at other wavevectors, and any that has healed by that strain. Wavevectors are in the conventional cell's reciprocal vectors. Gaps are those on the k-mesh. There is no spin–orbit coupling, zero-point motion or temperature.", "known_errors": "On the cases calculated so far, the main method missed its check against published measurements, most of them taken from abstracts or at second hand: a crystal's lowest limit in shear differed from the stress at an indenter's first pop-in by 38% (1.9 GPa) at the median of 22 crystals, and was the higher in 12, and the order was right in 83% of the pairs whose measurements differ by over 30%. In a sample of cases, a finer k-mesh with less smearing moved most peaks by under 1%, but several metals' by up to 7%. Where a curve pauses, the mesh can also decide whether that pause counts as the first peak, and so change the value severalfold. Single points in a second code, our DFT code, on the same structures gave most peak stresses within 2%, and all over 1 GPa within 6%. Where PBEsol's peak was estimated in the same way as HSE06's, as a test, it missed that functional's own by 1% at the median, but by over 10% in a few cases.", "peak_stress_GPa": {"r2SCAN": 12.5, "PBEsol": 9.83, "RPBE": 10.1, "HSE06": 12.2}, "agreement": "The methods span 2.67 GPa, or 24% of their mean size.", "strain_at_the_peak_percent": {"r2SCAN": 31.5, "PBEsol": 28.0, "RPBE": 29.9}, "how_the_path_ends": {"r2SCAN, PBEsol and RPBE": "The stress passes through a smooth peak."}, "earlier_instability": "In r²SCAN the path becomes unstable at about 28.5% strain and 12.1 GPa, which is 97% of its highest stress, by a long elastic wave that runs along about (-0.4, 0, 0.9) in x, y and z and moves the atoms along (0, -1, 0). Beyond that the crystal would leave this path. It may fail there, or turn into a less symmetric form that carries more, which wasn't followed.", "peak_stress_over_modulus_under_this_load_r2SCAN": 0.344, "unstrained_crystal": {"space_group": "F-43m (216)", "conventional_cell_to_which_the_indices_refer": {"r2SCAN": {"a_ang": 5.675}, "PBEsol": {"a_ang": 5.675}, "RPBE": {"a_ang": 5.769}}, "modulus_under_this_load_from_the_elastic_constants_r2SCAN_GPa": 36, "the_same_from_a_parabola_through_the_path's_first_three_points_r2SCAN_GPa": 37, "structure_r2SCAN": {"cell_ang": [[1.158, -2.006, 3.277], [1.158, 2.006, 3.277], [-2.317, 0.0, 3.277]], "atoms_ang": ["Al 0.000 0.000 0.000", "As 0.000 0.000 2.457"]}}, "path_r2SCAN": {"columns": ["strain_percent", "stress_GPa", "energy_meV_per_atom", "volume_change_percent", "strain_along_z_percent", "the_Al–As_bond_that_stretches_most_ang", "gap_eV"], "rows": ["0.0 | 0.0 | 0.0 | 0.0 | 0.0 | 2.457 | 1.81", "1.4 | 0.52 | 0.5 | 0.0 | 0.0 | 2.458 | 1.75", "3.5 | 1.35 | 3.3 | 0.0 | 0.0 | 2.459 | 1.65", "7.0 | 2.82 | 13.6 | -0.1 | 0.1 | 2.462 | 1.48", "10.5 | 4.41 | 31.5 | -0.2 | 0.3 | 2.469 | 1.28", "14.0 | 6.07 | 57.5 | -0.4 | 0.5 | 2.479 | 1.06", "17.5 | 7.74 | 92.0 | -0.6 | 0.9 | 2.493 | 0.82", "21.0 | 9.37 | 134.9 | -0.7 | 1.4 | 2.512 | 0.51", "24.5 | 10.9 | 186.3 | -0.9 | 2.0 | 2.536 | 0.1", "28.0 | 12.0 | 244.8 | -1.1 | 2.7 | 2.568 | 0.0", "31.5 | 12.5 | 307.3 | -1.3 | 3.3 | 2.607 | 0.0", "35.0 | 12.1 | 369.2 | -1.5 | 3.6 | 2.654 | 0.0"]}, "tests_of_stability_r2SCAN": {"columns": ["strain_percent", "lowest_phonon", "stiffness_of_the_softest_long_wave_GPa"], "rows": ["21.0 | 2.09 THz at q = (0.5, 0.5, 0) | 7.3", "28.0 | 1.34 THz at q = (0.5, 0.5, 0) | 0.6", "31.5 | 0.59i THz at q = (0.5, 0.5, 0) | -3.8"]}, "path_PBEsol_strain_percent_and_stress_GPa": "0.0 0.0; 1.4 0.46; 3.5 1.18; 7.0 2.49; 10.5 3.88; 14.0 5.34; 17.5 6.79; 21.0 8.18; 24.5 9.25; 28.0 9.83; 31.5 9.46", "path_RPBE_strain_percent_and_stress_GPa": "0.0 0.0; 1.4 0.47; 3.5 1.2; 7.0 2.51; 10.5 3.89; 14.0 5.33; 17.5 6.76; 21.0 8.12; 24.5 9.27; 28.0 9.97; 29.9 10.1; 31.5 10.0; 33.2 9.78; 35.0 9.21", "at_the_highest_stress_r2SCAN": {"space_group": "Cm (8)", "stresses_xx_yy_zz_yz_xz_xy_GPa_tension_positive": [0.01, 0.02, -0.01, 0.0, 12.5, 0.0], "bonds_in_the_cell_with_their_lengths_unstrained_and_here_ang": ["1 Al–As: 2.46 to 2.61", "2 Al–As: 2.46 to 2.50", "1 Al–As: 2.46 to 2.39"], "structure": {"cell_ang": [[2.167, -1.958, 3.384], [2.167, 1.958, 3.384], [-1.237, 0.0, 3.384]], "atoms_ang": ["Al -0.088 0.000 0.055", "As 0.862 0.000 2.483"]}}, "gaps_there_on_HSE06's_mesh_eV": {"HSE06": 0.0, "r2SCAN": 0.0}, "run_times": ["r²SCAN relaxation of the crystal, in VASP (2 atoms): 198 s on 16 vCPUs (AMD EPYC).", "r²SCAN relaxations along the path, in VASP, 3 runs (2 atoms): 1,208 to 1,521 s each on 16 vCPUs (AMD EPYC, Intel Xeon).", "r²SCAN single point at the peak, and a trial of moments, in VASP (2 atoms): 831 s on 16 vCPUs (AMD EPYC).", "HSE06 single point at the peak, in VASP (2 atoms): 228 s on 32 vCPUs (AMD EPYC).", "r²SCAN single point at the peak, in VASP (2 atoms): 21 s on 16 vCPUs (AMD EPYC).", "r²SCAN phonons and stiffness of the unstrained crystal, in VASP (32 atoms): 2,181 s on 32 vCPUs (AMD EPYC).", "r²SCAN phonons and stiffness of the strained crystal, in VASP, 3 runs (32 atoms): 7,195 to 11,317 s each on 32 vCPUs (AMD EPYC, Intel Xeon).", "PBEsol relaxation of the crystal, in VASP (2 atoms): 16 s on 16 vCPUs (AMD EPYC).", "PBEsol relaxations along the path, in VASP (2 atoms): 1,139 s on 16 vCPUs (AMD EPYC).", "RPBE relaxation of the crystal, in VASP (2 atoms): 34 s on 16 vCPUs (AMD EPYC).", "RPBE relaxations along the path, in VASP, 2 runs (2 atoms): 291 to 1,257 s each on 16 vCPUs (AMD EPYC)."]}